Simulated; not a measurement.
{"material": "I4/mmm WSi₂(101) on F-43m TaRuSb(110)", "family": "metals on semiconductors and insulators", "design": {"substrate": "TaRuSb", "film": "WSi2", "fit": 1}, "method": "One abrupt interface between two stoichiometric slabs in vacuum, at 0 K, with the film strained to the substrate. Indices are on the axes of each space group's standard setting. Each crystal was relaxed beforehand in r²SCAN+rVV10 in VASP. The learned potential PET-MAD ranked its faces and endings, and with D3 chose the arrangement, and but for magnetic metals and some other magnets set the film's thinning and inner displacements and each slab's far face, which DFT holds as they are. r²SCAN+rVV10 in our DFT code (PAW, 480 eV, dipole correction) relaxed up to 6 Å on each side of the interface, and the same atoms of each slab alone, for up to three pairs of endings. The values are those of the pair with the highest work of separation less the cost of its two cuts, which is the potential's less what the bare slabs gain in DFT. Band edges are those of the unstrained bulk crystals in HSE06, plus any spin–orbit shift from r²SCAN in VASP, lined up by the atoms' potentials in each slab's middle, and followed to the interface along any field there.", "check_against_measurements": {"summary": "The barriers were compared with published measurements on 249 pairs, whatever face was measured and with a pair's two barriers related by its measured gap, and were 0.45 eV off for electrons and 0.53 for holes (root mean square), with the largest misses on wide gaps. Their differences between two substrates under one metal beat predicting none, though for electrons only narrowly without the gaps of over 5 eV, but those between two metals on one substrate didn't: they were 0.44 eV off against 0.38, though 70% of those measured at 0.2 eV or more had the right sign. The works were compared with those of 62 pairs, mostly from liquid drops on ceramics or glass and then raised by 28% (the median by which the solid metals' calculated surface energies exceed their liquids' measured surface tensions), and were 0.76 J/m² too high on average, most of all on nitrides, SiC and diamond, and their differences were worse than predicting none (1.04 against 0.54 J/m²). The dipole is unchecked. Where two metals' barriers were calculated to differ by 0.65 eV or more, the measured difference was typically a third of that, so a ranking of metals is the calculation's, and may not hold in real contacts. The 25 electron barriers that were calculated at 0.6 eV or less, with 1.5 eV or more for holes, were 0.5 eV too low on average. About a fifth of the library was added after this comparison: most of its magnets, ordered alloys and semimetals, every crystal of over 24 atoms, and those with Pr, Nd or a noble gas. Eleven electron barriers with those metals, seven of them Cr's, were then 0.77 eV off, or 0.43 without Cr on BN, which was 2.2 eV too low. Three more were stopped unfinished.", "properties": {"electron barrier": {"bar": "missed, with an error in a change of substrate of 0.63 eV, against a bar of 0.40 and 1.31 for predicting no change", "least_change_taken_as_resolved": "0.65 eV"}, "hole barrier": {"bar": "missed, with an error in a change of substrate of 0.80 eV, against a bar of 0.40 and 1.71 for predicting no change", "least_change_taken_as_resolved": "0.8 eV"}}, "failed": {"a barrier's change between two metals on one substrate": "an error of 0.44 eV, against a bar of 0.40 and 0.38 for predicting no change", "work of separation": "an error in a change of 1.04 J/m², against a bar of 0.45 and 0.54 for predicting no change"}}, "known_limit": "Against measurements of liquid metals on crystals with a gap, this method's works of separation did worse than predicting no change. They are those of ideal, clean faces, and can be many times the measured ones, above all on diamond, SiC and nitrides. Our DFT code often warns that a k-mesh, which is shifted off Γ, lacks the crystal's symmetry. For 107 bulk crystals with that warning, the HSE06 gaps were within 0.1 eV of VASP's. Its effect on the slabs is untested.", "warnings": ["Nothing tests how far the two crystals would react in time, or whether this interface could be grown. Other faces, endings or oxygen contents can give very different values."], "caution": "Some of these results are doubtful; see the notes after them.", "substrate": {"formula": "TaRuSb", "space_group": "F-43m", "lattice_lengths_A": [6.141, 6.141, 6.141], "face": "(110)", "cells_in_the_ending": 1, "outer_planes_before_relaxing": "TaRuSb, TaRuSb at 2.2 Å", "on_the_relaxed_bare_face": "each element's outermost atom lies at a depth of 0.0 Å for Sb, 0.4 Å for Ru and 0.4 Å for Ta", "hse06_gap_eV": 1.25, "r2scan_rvv10_gap_without_spin_orbit_coupling_eV": 0.86, "spin_orbit_coupling_included": true, "bare_ionisation_energy_eV": 4.77, "bare_electron_affinity_eV": 3.52}, "film": {"formula": "WSi2", "space_group": "I4/mmm", "lattice_lengths_A": [3.204, 3.204, 7.795], "face": "(101)", "cells_in_the_ending": 1, "outer_planes_before_relaxing": "Si, W at 1.0 Å, Si at 2.0 Å, Si at 3.0 Å", "on_the_relaxed_bare_face": "each element's outermost atom lies at a depth of 0.0 Å for Si and 1.0 Å for W", "note": "The lattice lengths are the unstrained crystal's, and the bare levels the strained film's.", "bare_work_function_eV": 5.13}, "fit": "4 cells of WSi₂(101) on 2 of TaRuSb(110), with [010] along [001], in 53.3 Å² and 114 atoms; the film is strained by +3.0% and −4.2% in the plane and +0.7% along its normal", "values": {"electron_barrier_eV": 0.46, "hole_barrier_eV": 0.79, "work_of_separation_J_per_m2": 3.28, "shortest_distance_across_A": 2.31, "interface_dipole_eV": 1.15}, "standard_errors": {}, "definitions": {"electron_barrier_eV": "The substrate's conduction edge less the Fermi level.", "hole_barrier_eV": "The Fermi level less the substrate's valence edge.", "work_of_separation_J_per_m2": "The energy to part the interface into two relaxed slabs, with the film still strained.", "shortest_distance_across_A": "The shortest distance between an atom of the substrate and one of the film.", "interface_dipole_eV": "How far joining raises the film's levels against the substrate's, from where a common vacuum level puts them."}, "search": ["the learned potential PET-MAD, with D3's dispersion, relaxed 32 placings, and has a work of separation of 3.56 J/m² for this one", "TaRuSb ends, before relaxing and in one cell of its face, in TaRuSb, TaRuSb at 2.2 Å", "WSi₂ ends, before relaxing and in one cell of its face, in Si, W at 1.0 Å, Si at 2.0 Å, Si at 3.0 Å"], "other_endings": [], "bonding": "shortest distance across 2.31 Å (Si–Ru, the film's atom first); contacts within 1.17 times their covalent radii and 0.7 Å of both atoms' shortest: Si–Ru 7.5 per nm² at 2.31–2.81 Å, Si–Ta 9.4 per nm² at 2.65–3.12 Å, Si–Sb 3.8 per nm² at 2.74–2.83 Å, W–Ta 5.6 per nm² at 2.85–3.28 Å, W–Sb 3.8 per nm² at 2.95–2.97 Å", "structure": {"cell_A": [[0.0, 6.141, 0.0], [-8.684, 0.0, 0.0], [0.0, 0.0, 48.0]], "symbols": "Ta Ru Sb Ta Ru Sb Ta Ru Sb Ta Ru Sb Ta Ru Sb Ta Ru Sb Ta Ru Sb Ta Ru Sb Ta Ru Sb Ta Ru Sb Ta Ru Sb Ta Ru Sb Ta Ru Sb Ta Ru Sb Ta Ru Sb Ta Ru Sb Ta Ru Sb Ta Ru Sb Ta Ru Sb Ta Ru Sb Ta Ru Sb Ta Ru Sb Si W Si Si W Si Si W Si Si W Si Si W Si Si W Si Si W Si Si W Si Si W Si Si W Si Si W Si Si W Si Si W Si Si W Si Si W Si Si W Si", "substrate_atoms": 66, "positions_from_the_learned_potential_A": [[-4.34, 6.14, 7.11], [-2.17, 4.65, 7.11], [-4.34, 2.97, 6.8], [-2.17, 3.09, 9.08], [-4.34, 1.5, 9.15], [-2.17, 0.02, 9.21], [-4.34, 6.13, 11.34], [-2.17, 4.61, 11.33], [-4.34, 3.07, 11.29], [-2.17, 3.07, 13.48], [-4.34, 1.54, 13.48], [-2.17, 0.0, 13.48], [-4.34, 0.0, 15.65], [-2.17, 4.61, 15.65], [-4.34, 3.07, 15.65], [-2.17, 3.07, 17.82], [-4.34, 1.54, 17.82], [-2.17, 0.0, 17.82], [-4.34, 0.0, 19.99], [-2.17, 4.61, 19.99], [-4.34, 3.07, 19.99], [-2.17, 3.07, 22.16], [-4.34, 1.54, 22.16], [-2.17, 0.0, 22.16], [-4.33, 0.01, 24.33], [-2.17, 4.6, 24.32], [-4.34, 3.08, 24.31], [-2.16, 2.96, 26.43], [-4.34, 1.55, 26.47], [-2.2, 6.05, 26.55], [-4.28, 0.19, 28.79], [-2.04, 4.29, 28.55], [-4.44, 3.14, 28.61], [-8.68, 6.14, 7.11], [-6.51, 4.65, 7.11], [-8.68, 2.97, 6.8], [-6.51, 3.09, 9.08], [-0.0, 1.5, 9.15], [-6.51, 0.02, 9.21], [-8.68, 6.13, 11.34], [-6.51, 4.61, 11.33], [-8.68, 3.07, 11.29], [-6.51, 3.07, 13.48], [0.0, 1.54, 13.48], [-6.51, 0.0, 13.48], [-8.68, 0.0, 15.65], [-6.51, 4.61, 15.65], [-8.68, 3.07, 15.65], [-6.51, 3.07, 17.82], [-8.68, 1.54, 17.82], [-6.51, 0.0, 17.82], [-8.68, 0.0, 19.99], [-6.51, 4.61, 19.99], [-8.68, 3.07, 19.99], [-6.51, 3.07, 22.16], [-8.68, 1.54, 22.16], [-6.51, 0.0, 22.16], [-0.02, 0.01, 24.34], [-6.51, 4.6, 24.33], [-8.68, 3.08, 24.31], [-6.49, 3.14, 26.44], [-0.03, 1.5, 26.46], [-6.52, 0.08, 26.43], [-0.11, 6.1, 28.77], [-6.38, 4.92, 28.66], [-8.47, 3.03, 28.6], [-8.01, 3.73, 41.2], [-5.52, 3.73, 40.21], [-7.37, 2.19, 39.31], [-0.56, 3.73, 38.3], [-6.76, 3.73, 37.28], [-8.61, 2.2, 36.31], [-6.16, 2.19, 35.32], [-8.01, 3.73, 34.33], [-5.52, 3.72, 33.33], [-7.42, 2.16, 32.36], [-4.94, 5.27, 31.44], [-6.77, 3.71, 30.62], [-3.67, 2.19, 41.2], [-1.18, 2.19, 40.21], [-3.03, 0.66, 39.31], [-4.91, 2.2, 38.3], [-2.42, 2.2, 37.28], [-4.27, 0.66, 36.31], [-1.82, 0.66, 35.32], [-3.68, 2.2, 34.32], [-1.18, 2.22, 33.33], [-3.06, 0.69, 32.38], [-0.61, 3.72, 31.37], [-2.36, 2.13, 30.25], [-8.01, 0.66, 41.2], [-5.52, 0.66, 40.21], [-7.37, 5.27, 39.31], [-0.56, 0.66, 38.3], [-6.76, 0.66, 37.28], [-8.61, 5.27, 36.31], [-6.16, 5.26, 35.32], [-8.01, 0.66, 34.34], [-5.52, 0.65, 33.32], [-7.43, 5.29, 32.36], [-4.9, 2.16, 31.31], [-6.72, 0.61, 30.34], [-3.67, 5.26, 41.2], [-1.18, 5.27, 40.21], [-3.03, 3.73, 39.31], [-4.91, 5.27, 38.3], [-2.42, 5.27, 37.28], [-4.27, 3.73, 36.31], [-1.82, 3.73, 35.32], [-3.67, 5.27, 34.34], [-1.19, 5.25, 33.33], [-3.08, 3.71, 32.28], [-0.54, 0.67, 31.43], [-2.43, 5.41, 30.54]], "relaxed_positions_A": [[-4.34, 6.14, 7.11], [-2.17, 4.65, 7.11], [-4.34, 2.97, 6.8], [-2.17, 3.09, 9.08], [-4.34, 1.5, 9.15], [-2.17, 0.02, 9.21], [-4.34, 6.13, 11.34], [-2.17, 4.61, 11.33], [-4.34, 3.07, 11.29], [-2.17, 3.07, 13.48], [-4.34, 1.54, 13.48], [-2.17, 0.0, 13.48], [-4.34, 0.0, 15.65], [-2.17, 4.61, 15.65], [-4.34, 3.07, 15.65], [-2.17, 3.07, 17.82], [-4.34, 1.54, 17.82], [-2.17, 0.0, 17.82], [-4.34, 0.0, 19.99], [-2.17, 4.61, 19.99], [-4.34, 3.07, 19.99], [-2.17, 3.07, 22.16], [-4.34, 1.54, 22.16], [-2.17, 0.0, 22.16], [-4.32, 0.01, 24.33], [-2.17, 4.6, 24.32], [-4.34, 3.07, 24.32], [-2.16, 2.97, 26.45], [-4.33, 1.55, 26.49], [-2.18, 6.05, 26.55], [-4.28, 0.19, 28.84], [-2.03, 4.31, 28.57], [-4.42, 3.15, 28.64], [-8.68, 6.14, 7.11], [-6.51, 4.65, 7.11], [-8.68, 2.97, 6.8], [-6.51, 3.09, 9.08], [-0.0, 1.5, 9.15], [-6.51, 0.02, 9.21], [-8.68, 6.13, 11.34], [-6.51, 4.61, 11.33], [-8.68, 3.07, 11.29], [-6.51, 3.07, 13.48], [0.0, 1.54, 13.48], [-6.51, 0.0, 13.48], [-8.68, 0.0, 15.65], [-6.51, 4.61, 15.65], [-8.68, 3.07, 15.65], [-6.51, 3.07, 17.82], [-8.68, 1.54, 17.82], [-6.51, 0.0, 17.82], [-8.68, 0.0, 19.99], [-6.51, 4.61, 19.99], [-8.68, 3.07, 19.99], [-6.51, 3.07, 22.16], [-8.68, 1.54, 22.16], [-6.51, 0.0, 22.16], [-0.02, 0.01, 24.34], [-6.51, 4.6, 24.34], [-8.68, 3.07, 24.33], [-6.49, 3.12, 26.48], [-0.01, 1.51, 26.49], [-6.51, 0.06, 26.46], [-0.09, 6.08, 28.77], [-6.4, 4.9, 28.72], [-8.48, 3.03, 28.64], [-8.03, 3.74, 41.28], [-5.53, 3.74, 40.29], [-7.39, 2.21, 39.4], [-0.58, 3.74, 38.38], [-6.77, 3.75, 37.37], [-8.62, 2.21, 36.4], [-6.16, 2.21, 35.4], [-8.03, 3.74, 34.4], [-5.54, 3.73, 33.39], [-7.43, 2.18, 32.4], [-4.95, 5.28, 31.48], [-6.76, 3.71, 30.66], [-3.68, 2.21, 41.28], [-1.19, 2.21, 40.29], [-3.04, 0.67, 39.4], [-4.92, 2.21, 38.38], [-2.43, 2.21, 37.37], [-4.28, 0.67, 36.4], [-1.82, 0.67, 35.39], [-3.69, 2.22, 34.39], [-1.21, 2.23, 33.4], [-3.07, 0.7, 32.43], [-0.62, 3.73, 31.4], [-2.39, 2.16, 30.35], [-8.03, 0.67, 41.28], [-5.53, 0.67, 40.29], [-7.39, 5.28, 39.4], [-0.58, 0.67, 38.38], [-6.77, 0.67, 37.37], [-8.62, 5.28, 36.4], [-6.16, 5.28, 35.39], [-8.03, 0.67, 34.41], [-5.54, 0.66, 33.38], [-7.43, 5.3, 32.39], [-4.92, 2.17, 31.37], [-6.73, 0.61, 30.39], [-3.68, 5.28, 41.28], [-1.19, 5.28, 40.29], [-3.04, 3.74, 39.4], [-4.92, 5.28, 38.38], [-2.43, 5.28, 37.37], [-4.28, 3.74, 36.4], [-1.82, 3.75, 35.39], [-3.68, 5.28, 34.41], [-1.21, 5.28, 33.38], [-3.09, 3.73, 32.3], [-0.55, 0.69, 31.48], [-2.43, 5.48, 30.52]], "largest_force_eV_per_A": 0.02}, "notes_on_the_results": {"warnings": ["The slab of TaRuSb carries a field, by which its levels are put 0.19 eV lower at the interface than in its middle. The values are less sure for that.", "Alone, the slab of TaRuSb has states deep in its gap, as a face that isn't fully reconstructed does. Its bare levels, the dipole and the work may therefore be far from a real surface's, and so may the line-up where the crystals hardly bond."]}, "run_times": ["structure search with the learned potential PET-MAD and D3 (114 atoms): 211 s on 16 vCPUs (AMD EPYC).", "r²SCAN+rVV10 potentials and edges of a bulk crystal in our DFT code (3 atoms): 5 s on 16 vCPUs (AMD EPYC).", "HSE06 band edges of a bulk crystal in our DFT code (3 atoms): 8 s on 16 vCPUs (AMD EPYC).", "r²SCAN+rVV10 relaxation of a slab in our DFT code, 3 runs (48 to 114 atoms): 44 to 285 s each on 16 vCPUs (AMD EPYC).", "r²SCAN+rVV10 single point of a slab in our DFT code, 3 runs (48 to 114 atoms): 38 to 468 s each on 16 vCPUs (AMD EPYC, Intel Xeon)."]}